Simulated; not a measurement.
{"material": "amorphous Si₅₃Y₃₇Sc₁₀ oxynitride with 15% N", "family": "silicate, aluminate and oxynitride glasses", "design": {"Al": 0, "Mg": 0, "Sr": 0, "La": 0, "Y": 37, "Sc": 10, "Ta": 0, "Ti": 0, "nitrogen": 15}, "nominal_atomic_percent": {"Si": 20.06, "Y": 14.01, "Sc": 3.79, "O": 52.83, "N": 9.32}, "method": "One small cell of this glass, which a learned potential quenched from the melt. r²SCAN in the DFT code relaxed the atoms without spin, in a cell whose volume the potential had set, and HSE06 was run on the result. A gap lies between a cell's highest filled and lowest empty levels at Γ, so tail and defect states count. The formation energy is from the elements' crystals and O₂ and N₂ molecules, with no correction. The quench is many orders of magnitude faster than any real melt's, and the glass has no hydrogen or pores, so a deposited film may be denser or lighter. This composition may crystallise, unmix or lose nitrogen when it is really melted.", "check_against_measurements": "None of these values has been checked against measurements.", "atoms_in_the_cell": {"N": 8, "O": 41, "Sc": 3, "Si": 16, "Y": 11}, "shows_crystalline_order": false, "formation_energy_ev_per_atom": -2.988, "r2scan_gap_ev": 3.891, "hse06_gap_ev": 4.911, "relaxation": {"converged": true, "steps": 7, "energy_change_ev": -0.129, "largest_force_left_ev_per_angstrom": 0.046}, "structure_from_the_learned_potential": {"cubic_cell_side_angstrom": 10.132, "positions_angstrom": {"N": [[8.013, 1.681, 4.958], [3.591, 5.87, 9.938], [3.699, 8.701, 4.243], [8.32, 0.002, 2.673], [5.446, 9.981, 2.308], [7.73, 6.733, 5.832], [1.33, 4.885, 7.384], [5.584, 2.763, 3.75]], "O": [[6.877, 3.141, 8.576], [3.219, 7.776, 1.717], [0.973, 4.154, 1.813], [8.668, 0.84, 7.815], [0.133, 7.993, 7.761], [4.531, 8.641, 9.608], [5.269, 0.908, 8.331], [3.09, 9.841, 6.53], [1.346, 9.163, 3.017], [4.241, 4.853, 5.039], [2.72, 2.241, 3.001], [5.969, 5.794, 7.586], [8.55, 4.757, 0.725], [1.908, 2.895, 5.481], [4.307, 4.876, 2.508], [7.137, 8.089, 8.148], [0.173, 4.72, 4.941], [7.437, 8.659, 0.722], [9.995, 9.703, 9.86], [9.576, 2.903, 6.666], [5.394, 3.59, 0.643], [2.795, 1.412, 0.485], [5.199, 8.06, 6.436], [4.135, 3.23, 8.039], [6.06, 2.538, 6.368], [1.772, 6.69, 3.763], [8.804, 5.341, 8.297], [8.11, 2.73, 2.445], [5.655, 0.257, 4.952], [2.115, 8.324, 9.528], [6.045, 6.107, 0.918], [2.74, 7.184, 6.444], [8.663, 6.821, 3.23], [9.686, 2.265, 9.991], [6.717, 5.242, 3.849], [0.087, 0.353, 5.654], [0.181, 1.719, 3.268], [10.004, 7.133, 0.181], [6.282, 7.934, 3.83], [6.85, 0.998, 0.455], [1.169, 1.135, 8.212]], "Sc": [[6.3, 9.543, 9.224], [1.264, 2.157, 1.559], [7.489, 3.015, 0.402]], "Si": [[9.115, 1.317, 6.262], [4.788, 5.131, 0.857], [6.27, 1.777, 4.919], [5.304, 9.249, 3.794], [5.268, 4.403, 3.856], [2.522, 8.013, 3.167], [6.512, 7.211, 6.923], [9.902, 1.001, 8.95], [8.695, 1.479, 3.353], [5.529, 2.466, 7.935], [3.461, 7.556, 0.115], [3.667, 8.428, 5.973], [0.491, 8.256, 9.269], [0.794, 3.78, 6.238], [7.003, 9.973, 1.662], [7.33, 6.779, 4.209]], "Y": [[3.656, 5.249, 7.477], [2.339, 4.417, 3.742], [9.149, 4.627, 2.812], [7.651, 6.559, 9.789], [3.084, 0.353, 8.698], [0.564, 6.737, 6.118], [4.546, 1.877, 1.829], [9.591, 8.485, 2.064], [0.32, 4.782, 9.556], [7.656, 4.422, 6.831], [1.92, 0.785, 4.66]]}}, "structure_relaxed_by_dft": {"cubic_cell_side_angstrom": 10.132, "positions_angstrom": {"N": [[8.013, 1.682, 4.954], [3.631, 5.878, 9.928], [3.706, 8.674, 4.255], [8.301, 0.021, 2.659], [5.415, 9.976, 2.308], [7.709, 6.72, 5.834], [1.326, 4.872, 7.393], [5.596, 2.749, 3.712]], "O": [[6.876, 3.116, 8.555], [3.207, 7.763, 1.721], [0.972, 4.142, 1.775], [8.688, 0.82, 7.802], [0.122, 7.978, 7.79], [4.512, 8.666, 9.619], [5.28, 0.891, 8.302], [3.059, 9.812, 6.533], [1.361, 9.17, 3.032], [4.252, 4.835, 5.014], [2.73, 2.261, 2.997], [5.951, 5.786, 7.576], [8.54, 4.741, 0.721], [1.913, 2.905, 5.485], [4.315, 4.847, 2.488], [7.12, 8.052, 8.179], [0.164, 4.712, 4.946], [7.414, 8.692, 0.693], [10.029, 9.73, 9.853], [9.584, 2.896, 6.676], [5.444, 3.631, 0.616], [2.787, 1.424, 0.478], [5.197, 8.079, 6.459], [4.133, 3.194, 8.069], [6.016, 2.567, 6.339], [1.776, 6.686, 3.771], [8.786, 5.322, 8.319], [8.147, 2.726, 2.412], [5.664, 0.26, 4.945], [2.108, 8.312, 9.524], [6.038, 6.183, 0.953], [2.76, 7.155, 6.46], [8.651, 6.826, 3.229], [9.658, 2.281, 9.959], [6.732, 5.233, 3.835], [0.105, 0.358, 5.667], [0.19, 1.718, 3.303], [9.986, 7.165, 0.216], [6.29, 7.948, 3.825], [6.78, 1.016, 0.482], [1.174, 1.207, 8.197]], "Sc": [[6.279, 9.529, 9.195], [1.296, 2.134, 1.592], [7.508, 2.99, 0.382]], "Si": [[9.123, 1.315, 6.257], [4.829, 5.154, 0.863], [6.264, 1.788, 4.907], [5.293, 9.246, 3.799], [5.284, 4.392, 3.836], [2.527, 8.005, 3.174], [6.5, 7.206, 6.93], [9.915, 1.018, 8.927], [8.708, 1.487, 3.35], [5.528, 2.446, 7.909], [3.457, 7.559, 0.12], [3.663, 8.414, 5.988], [0.482, 8.261, 9.287], [0.786, 3.781, 6.234], [6.966, 9.973, 1.659], [7.316, 6.777, 4.206]], "Y": [[3.663, 5.224, 7.517], [2.361, 4.417, 3.738], [9.158, 4.618, 2.794], [7.67, 6.586, 9.841], [3.073, 0.381, 8.698], [0.587, 6.729, 6.153], [4.554, 1.887, 1.778], [9.598, 8.512, 2.106], [0.302, 4.698, 9.541], [7.647, 4.435, 6.836], [1.931, 0.811, 4.686]]}}, "run_times": ["a learned potential's quench at 7 K/ps in LAMMPS, 4 melts to a run, 4 runs (399 atoms): 4,405 to 4,557 s each on 4 vCPUs (AMD EPYC).", "a learned potential's quench of 6 small cells in LAMMPS (82 atoms): 263 s on 4 vCPUs (AMD EPYC).", "r²SCAN relaxation, 6 runs (79 to 82 atoms): 27 to 159 s each on 16 vCPUs (AMD EPYC).", "r²SCAN single point, 6 runs (79 to 82 atoms): 6 to 16 s each on 16 vCPUs (AMD EPYC, Intel Xeon).", "HSE06 single point, 6 runs (79 to 82 atoms): 13 to 26 s each on 16 vCPUs (AMD EPYC)."]}